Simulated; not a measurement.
{"subject": "Segregation of Mg to the Σ3 (110) twist boundary of Mo (bcc)", "series": ["Guests at the Σ3 (110) twist boundary of Mo (bcc), in which the guest changes", "Mg at the grain boundaries of Mo (bcc), in which the boundary changes", "Mg at the Σ3 (110) twist boundary of bcc metals, in which the host changes"], "method": "Plane-wave PAW r²SCAN, at a cutoff of 450 eV, with no spin–orbit coupling, zero-point energy or entropy. The periodic cell has 156 sites and one guest for every 0.84 nm² of the boundary, 9.5 Å from its images. Its size is fixed, and its second boundary, whose atoms are held, is 15.6 Å away. The learned potential PET-MAD proposed forms at the boundary from 27 starts. r²SCAN relaxed 7 of those forms, mostly the likeliest to be lowest. The perfect crystal, in a cell of 128 sites, was searched likewise. The starts had the guest both on sites and in holes, and an atom that it replaces goes to the perfect crystal. The boundary has more symmetry than the whole cell, so some of the forms that were relaxed may be near copies. Only the lowest of any that match is listed. A guest beside a vacancy wasn't tried, and a large one may lie lower there. Relaxations ran to 0.015 eV/Å, looser than the program's default, on 4 k-points with a Gaussian smearing of 0.25 eV. Each energy is a single point on 23 k-points, at a smearing of 0.15 eV, with a search for lower electronic states, extrapolated to no smearing. In those the program solves a few k-points and interpolates to the rest, which isn't its default, and the search's trials take a coarser mesh. The other cells' meshes are about as dense. The other methods are such single points on r²SCAN's lowest structures, scaled to their own volume of Mo: PBEsol (300 eV, lengths × 0.9932) and RPBE (300 eV, lengths × 1.008). Neighbours are an element's atoms up to 1.25 times as far as its nearest. A segregation energy is a form's energy less that of the guest's lowest form in the perfect crystal, so a negative one means that the boundary binds it. Whether the guest would dissolve or precipitate isn't tested.", "known_errors": "In our tests on 14 cases in metals, twice the area moved the lowest segregation energy by 0.04 eV on average (6% of the mean size, and at most 0.20 eV), and the change in the work of separation by 0.05 eV on average (5% of the mean size, and at most 0.39 eV). Harder searches on other potentials found a form over 0.05 eV lower, in the bulk or at the boundary, in none of 40 random cases, and on the faces in 1 of 40.", "lab_check": "This sort missed its lab check, of segregation energies in metals. Differences between guests' enthalpies in one metal were off by 0.43 eV, or 139% of their measured size. The median of three of our higher-energy boundaries stood for a polycrystal. Ours is the lowest site's energy at 0 K, while a measurement is made hot, and averages over many sites.", "clean_boundary": {"method": "r²SCAN", "crystal": "bcc", "sigma": 3, "disorientation_deg": 60.0, "energy_J_m2": 0.673, "excess_volume_A": 0.07, "work_of_separation_J_m2": 5.39, "roomiest_hole_radius_A": 1.93, "roomiest_hole_radius_in_the_bulk_A": 1.76, "repeat_in_coincidence_cells": 1, "found_by": "A search of 2,604 trials on interatomic potentials, ranked by the learned PET-MAD, varied the grains' slide, the boundary's number of atoms and its repeat, at the crystal's composition. r²SCAN relaxed the lowest candidates, and this is the lowest of those that ended soundly, or the simplest that ties with it."}, "in_the_perfect_crystal": [{"form": "in place of Mo", "r²SCAN": {"site_without_the_guest": {"neighbours": "14 Mo at a mean 2.91 Å", "Voronoi_volume_A3": 15.6}, "guest_to_neighbours_A": {"Mo": [2.78, 2.78, 2.78, 2.78, 2.78, 2.78, 2.78, 2.78, 3.12, 3.12, 3.12, 3.12, 3.12, 3.12]}, "guest_Voronoi_volume_A3": 16.1, "largest_move_of_the_host_A": 0.05, "guest_Bader_charge_e": 1.56}}], "at_the_boundary": [{"form": "in place of Mo, 1.2 Å from the plane", "r²SCAN": {"site_without_the_guest": {"neighbours": "13 Mo at a mean 2.89 Å", "Voronoi_volume_A3": 15.8}, "guest_to_neighbours_A": {"Mo": [2.72, 2.73, 2.74, 2.76, 2.78, 2.79, 2.83, 2.87, 3.06, 3.08, 3.1, 3.14, 3.15]}, "guest_Voronoi_volume_A3": 16.3, "largest_move_of_the_host_A": 0.11, "guest_Bader_charge_e": 1.55, "segregation_energy_eV": 0.03}}, {"form": "in place of Mo, 1.2 Å from the plane", "r²SCAN": {"site_without_the_guest": {"neighbours": "13 Mo at a mean 2.89 Å", "Voronoi_volume_A3": 15.8}, "guest_to_neighbours_A": {"Mo": [2.72, 2.74, 2.74, 2.76, 2.77, 2.79, 2.82, 2.85, 3.05, 3.13, 3.13, 3.13, 3.14]}, "guest_Voronoi_volume_A3": 16.3, "largest_move_of_the_host_A": 0.12, "guest_Bader_charge_e": 1.55, "segregation_energy_eV": 0.09}}, {"form": "in place of Mo, 1.1 Å from the plane (the roomiest site)", "r²SCAN": {"site_without_the_guest": {"neighbours": "14 Mo at a mean 2.93 Å", "Voronoi_volume_A3": 16.1}, "guest_to_neighbours_A": {"Mo": [2.76, 2.76, 2.78, 2.79, 2.79, 2.81, 2.81, 2.85, 3.09, 3.09, 3.13, 3.17, 3.17, 3.27]}, "guest_Voronoi_volume_A3": 16.5, "largest_move_of_the_host_A": 0.1, "guest_Bader_charge_e": 1.56, "segregation_energy_eV": 0.13}}, {"form": "in place of Mo, 3.4 Å from the plane (the tightest site)", "r²SCAN": {"site_without_the_guest": {"neighbours": "14 Mo at a mean 2.90 Å", "Voronoi_volume_A3": 15.5}, "guest_to_neighbours_A": {"Mo": [2.77, 2.77, 2.77, 2.77, 2.77, 2.77, 2.78, 2.78, 3.07, 3.08, 3.11, 3.11, 3.13, 3.13]}, "guest_Voronoi_volume_A3": 16.0, "largest_move_of_the_host_A": 0.07, "guest_Bader_charge_e": 1.57, "segregation_energy_eV": 0.17}}], "lowest_form": {"segregation_energy_eV": {"r²SCAN": 0.03, "PBEsol": 0.07, "RPBE": 0.05}, "agreement": "In PBEsol the guest prefers the bulk. In r²SCAN and RPBE the value is within 0.05 eV of zero. They span 0.04 eV, or 57% of the largest."}, "cohesion": {"method": "The cell is parted at the weakest cut that was found for the clean boundary (others may be as weak) by 13 Å of vacuum, with a dipole correction, and relaxed. The change in the work of separation is the guest's energy on the faces less that in its lowest form at the boundary (Rice and Wang's measure), so a positive one strengthens it and a negative one embrittles it. This is ideal brittle parting, with no plasticity, and it matters only as far as the guest gathers there. r²SCAN relaxed 2 of the potential's forms on the faces.", "lab_check": "This sort passed its lab check, of the sign of a guest's effect on cohesion in metals. Most of those measurements are loose, and the size of the change is unchecked.", "with_the_guest_in_its_lowest_form_on_or_just_under_either_face": {"form": "in place of Mo, 0.5 Å beyond the outermost plane of a face", "r²SCAN": {"site_without_the_guest": {"neighbours": "10 Mo at a mean 2.86 Å"}, "guest_off_that_site_A": 0.46, "guest_to_neighbours_A": {"Mo": [2.87, 2.88, 2.89, 2.89, 3.03, 3.03, 3.18, 3.18, 3.36, 3.36]}, "largest_move_of_the_host_A": 0.13, "guest_Bader_charge_e": 1.41, "change_in_work_function_eV": -0.04, "segregation_energy_eV": -1.27}, "change_in_work_of_separation_eV_per_guest": {"r²SCAN": -1.31, "PBEsol": -1.4, "RPBE": -1.25}, "at_this_coverage": {"r²SCAN": {"J_m2": -0.25, "percent_of_the_clean_work": -4.6}}, "agreement": "The methods agree on the sign. In r²SCAN, PBEsol and RPBE it lowers the work of separation of the boundary. They span 0.15 eV, or 11% of the largest."}, "with_the_guest_left_where_that_cut_finds_it": "the same form"}, "structure": {"about": "The lowest form at the boundary, relaxed in r²SCAN, in Å, from the guest outwards. The boundary is normal to z.", "cell": [[7.718, 5.457, 0.0], [-7.718, 5.457, 0.0], [-1.294, -1.03, 29.101]], "atoms": "Mg 0.00 0.00 0.00; Mo -1.32 -0.20 2.36; Mo 2.59 0.87 0.00; Mo -1.33 0.86 -2.24; Mo -0.02 2.76 -0.01; Mo 1.29 -0.99 -2.26; Mo -0.01 -2.79 -0.01; Mo -2.64 -1.02 0.08; Mo 1.29 -1.09 2.32; Mo 1.25 1.74 -2.19; Mo 1.27 1.64 2.27; Mo -2.58 1.72 0.05; Mo 2.52 -1.87 0.00; Mo -1.30 -1.87 -2.17; Mo -1.31 2.54 2.35; Mo -1.31 -2.92 2.35; Mo 2.54 3.58 -0.01; Mo -1.31 3.58 -2.20; Mo 3.84 -0.06 -2.20; Mo -0.02 -0.07 -4.44; Mo -3.88 -0.06 -2.21; Mo 1.26 -3.70 -2.21; Mo 3.86 0.68 2.37; Mo -3.87 0.70 2.37; Mo -0.02 0.72 4.56; Mo 1.27 -3.81 2.30; Mo 3.85 -2.04 2.37; Mo -3.88 -2.05 2.36; Mo -0.01 -2.02 4.56; Mo 1.27 4.38 2.31; Mo -0.01 2.67 -4.43; Mo 1.27 4.50 -2.22; Mo 3.84 2.67 -2.22; Mo 2.56 0.84 -4.44; Mo -3.88 2.67 -2.19; Mo 5.12 -1.00 0.07; Mo 2.55 -0.19 4.56; Mo -2.59 -0.98 -4.43; Mo -5.17 0.84 0.00; Mo -0.02 -2.80 -4.44; Mo -2.58 -1.11 4.55; Mo 5.13 1.72 0.05; Mo -2.59 1.75 -4.42; Mo -0.01 5.43 -0.01; Mo 2.56 -1.89 -4.43; Mo -2.59 1.63 4.57; Mo -0.01 3.45 4.56; Mo 2.55 2.54 4.55; Mo 2.55 -2.91 4.56; Mo 2.55 3.56 -4.42; Mo -2.59 -3.83 4.56; Mo -0.02 -4.74 4.56; Mo 6.40 0.84 -2.21; Mo 6.41 -0.19 2.35; Mo -1.30 0.83 -6.66; Mo 5.12 -0.98 -4.42; Mo 1.27 -0.99 -6.66; Mo -5.16 0.84 -4.43; Mo -5.16 -0.18 4.56; Mo -1.30 -0.18 6.78; Mo 5.13 -1.11 4.57; Mo 1.27 -1.09 6.77; Mo -0.02 5.39 -4.43; Mo 5.13 1.76 -4.42; Mo 1.27 1.74 -6.66; Mo -1.31 -1.90 -6.66; Mo 1.27 1.63 6.77; Mo -1.30 2.55 6.78; Mo -1.30 -2.91 6.78; Mo -1.30 3.56 -6.66; Mo 3.84 -0.08 -6.65; Mo -3.87 -0.08 -6.65; Mo 1.27 -3.71 -6.66; Mo 3.84 0.72 6.78; Mo -3.87 0.72 6.78; Mo 1.27 -3.82 6.78; Mo 3.84 -2.01 6.78; Mo -3.88 -2.01 6.78; Mo 1.27 4.47 -6.66; Mo 3.85 2.65 -6.66; Mo -3.87 2.65 -6.67; Mo -0.01 -0.08 -8.89; Mo -0.01 0.73 9.01; Mo -0.02 -2.00 9.01; Mo -0.01 2.65 -8.89; Mo 6.41 0.83 -6.66; Mo 2.56 0.82 -8.89; Mo -2.58 -0.99 -8.89; Mo -0.01 -2.81 -8.89; Mo 6.42 -0.18 6.78; Mo 2.55 -0.18 9.01; Mo -6.45 -1.09 6.77; Mo -2.59 1.73 -8.89; Mo -2.59 -1.08 9.01; Mo 2.56 -1.91 -8.89; Mo -2.59 1.64 9.01; Mo -0.01 3.46 9.01; Mo 2.56 2.55 9.01; Mo 2.55 -2.91 9.01; Mo 2.56 3.55 -8.89; Mo -2.59 -3.81 9.01; Mo -0.02 -4.72 9.01; Mo -5.16 0.82 -8.89; Mo 5.13 -0.99 -8.90; Mo -0.01 5.38 -8.89; Mo -5.16 -0.18 9.01; Mo 5.13 1.73 -8.89; Mo 5.13 -1.08 9.01; Mo -1.30 0.82 -11.12; Mo 1.28 -1.00 -11.10; Mo -1.30 -0.17 11.23; Mo 1.28 1.73 -11.10; Mo -1.30 -1.91 -11.11; Mo 1.27 -1.08 11.23; Mo 1.27 1.65 11.23; Mo -1.30 2.56 11.23; Mo -1.30 -2.90 11.23; Mo -1.30 3.55 -11.11; Mo 3.85 -0.09 -11.11; Mo -3.87 -0.09 -11.11; Mo 1.28 -3.73 -11.10; Mo 3.84 0.74 11.22; Mo -3.88 0.74 11.22; Mo 1.27 -3.80 11.23; Mo 3.84 -1.99 11.22; Mo 1.28 4.45 -11.10; Mo -3.88 -1.99 11.22; Mo 3.85 2.64 -11.12; Mo -3.87 2.64 -11.12; Mo 6.42 0.82 -11.12; Mo 6.42 -0.17 11.23; Mo -6.45 -1.08 11.23; Mo 0.00 -0.09 -13.31; Mo -0.01 0.74 13.49; Mo 0.00 2.64 -13.31; Mo 2.55 0.79 -13.31; Mo 0.00 -2.82 -13.31; Mo -0.01 -1.99 13.49; Mo -2.58 -0.99 -13.38; Mo 2.57 -0.17 13.43; Mo 2.55 -1.94 -13.31; Mo -2.59 -1.05 13.42; Mo -2.58 1.73 -13.38; Mo -2.59 1.67 13.42; Mo 2.57 2.56 13.43; Mo -0.01 3.46 13.49; Mo 2.57 -2.90 13.43; Mo 2.55 3.52 -13.31; Mo -2.59 -3.78 13.42; Mo -0.01 -4.72 13.49; Mo -5.16 0.79 -13.31; Mo 0.00 5.37 -13.31; Mo 5.14 -0.99 -13.38; Mo -5.15 -0.17 13.43; Mo 5.12 -1.05 13.42; Mo 5.14 1.73 -13.38"}, "run_times": ["relaxations with the learned potential PET-MAD, which propose the guest's sites, 3 runs (128 to 156 atoms): 60 to 144 s each on 16 vCPUs (AMD EPYC, Intel Xeon).", "r²SCAN relaxation, 13 runs (128 to 156 atoms): 177 to 1,520 s each on 8 vCPUs (AMD EPYC, Intel Xeon).", "r²SCAN single point, with a search for lower electronic states, in the DFT code, 2 runs (128 to 156 atoms): 340 to 2,015 s each on 16 vCPUs (AMD EPYC).", "r²SCAN single point, with a search for lower electronic states, in the DFT code, 10 runs (128 to 157 atoms): 39 to 111 s each on one H100.", "PBEsol stresses of the perfect crystal, for its lattice, in the DFT code (1 atoms): 5 s on 16 vCPUs (AMD EPYC).", "PBEsol single point, with a search for lower electronic states, in the DFT code, 3 runs (128 to 156 atoms): 23 to 32 s each on one H100.", "PBEsol single point, with a search for lower electronic states, in the DFT code (128 atoms): 144 s on 16 vCPUs (AMD EPYC).", "RPBE stresses of the perfect crystal, for its lattice, in the DFT code (1 atoms): 4 s on 16 vCPUs (AMD EPYC).", "RPBE single point, with a search for lower electronic states, in the DFT code, 3 runs (128 to 156 atoms): 22 to 30 s each on one H200.", "RPBE single point, with a search for lower electronic states, in the DFT code (128 atoms): 100 s on 16 vCPUs (AMD EPYC).", "PBEsol single point, with a search for lower electronic states, in the DFT code, 2 runs (156 atoms): 25 to 29 s each on one H200.", "RPBE single point, with a search for lower electronic states, in the DFT code, 2 runs (156 atoms): 24 to 44 s each on one H100.", "r²SCAN relaxation (156 atoms): 14 s on one H200.", "r²SCAN relaxation, 3 runs (156 to 157 atoms): 18 to 22 s each on one H100.", "r²SCAN single point, with a search for lower electronic states, in the DFT code (156 atoms): 82 s on one H200."]}